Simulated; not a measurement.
{"formula": "Fe3Ta2Se8", "space_group": "Pbam", "property": "Bader charges", "method": {"name": "r²SCAN, with Bader's analysis of the density", "program": "our DFT code", "known_error": "In our tests on over 100 crystals, our DFT code's and VASP's mean charges of an element differed by 0.01 e in the median, and by about 0.3 e at most, in perchlorates, where our DFT code's match a calculation with all the electrons."}, "notes": ["Sites are numbered by element in the order of the structure's list, and are given only where an element's atoms differ by 0.05 e or more.", "A Bader charge is not an oxidation state: in a salt it's usually smaller, and in an alloy it also counts how the atoms share the space.", "Our own script averages the atoms' charges, and gives any maximum of the density on a bond between two like atoms of a non-metal or metalloid to those atoms.", "Electrons between the atoms, as in an electride, count as an atom's unless the density has a maximum there.", "The values leave out spin–orbit coupling.", "The remaining notes are on the crystal's structure and ground state.", "Without a U, r²SCAN can turn an insulating sulfide or selenide with moments into a metal, as r²SCAN did GaV₄S₈ in our tests, though most such metals had no gap in HSE06 either.", "r²SCAN can give a metal moments that are too large, or that the real one lacks, and can choose the wrong order."], "structure": {"cell": {"a": 10.949, "b": 15.223, "c": 3.44}, "sites": [["Fe", "2a", 0, 0, 0], ["Fe", "4g", 0.1448, 0.2766, 0], ["Ta", "4h", 0.1965, 0.8738, 0.5], ["Se", "4g", 0.0203, 0.8441, 0], ["Se", "4g", 0.217, 1.0013, 0], ["Se", "4h", 0.068, 0.3725, 0.5], ["Se", "4h", 0.2328, 0.7083, 0.5]], "relaxed_in": "r²SCAN", "starting_structure": "a guess, made by putting other elements into another crystal's structure, and relaxing or resizing it with learned potentials"}, "values": {"mean_charges_e": {"Fe": 0.67, "Ta": 1.7, "Se": -0.68}, "charges_of_unlike_sites_e": {"Se1": -0.8, "Se2": -0.74, "Se3": -0.59, "Se4": -0.59}, "mean_basin_volumes_Å3": {"Fe": 12.3, "Ta": 13.2, "Se": 27.9}}, "ground_state": {"method": "r²SCAN", "program": "our DFT code", "energy_above_hull_meV_per_atom": 57, "magnetic_order": "ferromagnetic"}, "run_times": {"this_property": ["Our DFT code, r²SCAN single point with Bader charges (26 atoms, 192 k-points, spin-polarised): 5.9 min on 16 vCPUs (Intel Xeon)."]}}